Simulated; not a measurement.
{"reaction": "PtCl2(CO)2 + SiH4 → Pt(SiH3)Cl(CO)2 + HCl", "what": "Silylation in the gas: the SiH3 of SiH4 takes the place of Cl on Pt, and that leaves with its H.", "about": "One reaction of two uncharged molecules in the gas. The first is a precursor for atomic layer or chemical vapour deposition, a fragment of one or the product of its earlier exchanges, and the other a co-reactant, etchant, by-product or radical that it may meet. Such reactions run where doses overlap, and are only analogues of those on a surface. The reaction was listed by rule, so the same pair may react faster in another way, and its molecules may never have been made. Each is taken as a monomer, though some, such as BH3 and many of Al's, dimerise. Formulas show which atoms are joined, and no multiple bonds.", "method": {"program": "PySCF 2.15.1, in Gaussian basis sets with density fitting. Elements beyond Kr have scalar-relativistic core potentials, and lighter ones no relativity.", "search": "The learned potential OrbMol-v2 searched each molecule's shapes, conformers and spins. It sought the path from random guesses with the bonds half made, and by drawing the free molecules together, and followed each saddle down on both sides. Isomers of one complex are taken to interconvert freely.", "structures": "The lowest few forms of each molecule and the lowest path's saddles were relaxed in ωB97X-D3(BJ), in def2-TZVP with def2-SVP on C and H. So were that path's intermediates, and the reactants' complex and the deepest one where the potential binds them by over 34 kJ/mol, in one whole spin. That functional also gave the harmonic vibrations (by finite differences), the dipoles, the Mayer bond orders and the Hirshfeld charges, whose free atoms are spherical, spin-restricted Hartree–Fock ones.", "energies": "Single points on those structures in def2-TZVPD, with no counterpoise correction. ωB97M-V is the main method, and each molecule has the spin that is lowest in it. Open shells are unrestricted, and so is a singlet saddle, pair's complex or molecule with a partly filled d shell, where ωB97X-D3(BJ) finds that lower. Those states were tested for stability only in that functional, from which the others start. The d⁰ molecules of Cr, Ru and Os were tested too, unless a doubt says otherwise, but are taken as open shells only where all four functionals prefer that by 8 kJ/mol or more, since exact exchange favours it. Other singlet molecules are restricted and untested. r²SCAN has no exact exchange, and usually puts barriers too low. Spin–orbit coupling is left out, but for the levels of free O, OH and halogen atoms, which are from separate first-order PBE0 runs in our DFT code.", "CCSD(T)": "On restricted Hartree–Fock orbitals with a frozen core, in def2-TZVPP, plus MP2's change on going to def2-QZVPP. It isn't extrapolated to a complete basis. Transition metals' outer s and p shells, and the d shells of Ga to Br and In to I, are correlated in these valence bases with no counterpoise correction, which overbinds their saddles and complexes (by up to 26 kJ/mol, or 39%, in a few tests in MP2).", "thermal_terms": "Ideal gases at 1 bar, of rigid rotors with unscaled harmonic vibrations, each in one conformer. The entropy of modes under about 100 cm⁻¹ is damped by Grimme's formula. All the methods share these terms.", "rates": "Transition-state theory from the free reactants over each saddle, with Eckart's tunnelling. That is in series with their meeting, as hard spheres 5 Å across, and with the products' parting, by detailed balance with such a meeting (or for a single product, with its falling apart at kT/h). They're forward rates, in the limit of high pressure, with any complex in a steady state. An error of 10 kJ/mol changes one eightfold at 300 °C. The shared entropies' error can be tenfold too, and isn't in the spread."}, "known_errors": ["Against measurements on small molecules, ωB97M-V missed three of our five marks. Its reaction enthalpies are off by 7 kJ/mol on average (8%) in 27 cases with no transition metal, which passed, and by 20 (24%) in 14 with one, which missed. Its 16 rates of abstraction are off threefold on average, which passed. Its 12 other rates are off twentyfold, and their changes between like cases by 106%, which missed. The worst are its only two of transition metals: Ti(NMe2)4 with NH3 is ten million times too slow, for no known reason, and Fe(CO)4 with H2, which changes spin, 20,000 times too fast. Its 20 activation energies are off by 7 kJ/mol (42%), which missed. In that order CCSD(T), which lacks that Ti case, is off by 6%, 16%, elevenfold, eightfold and 21%. Four more cases have no calculated rate. Nearly all the rates are of silanes and germanes, and none is of Mo, W, Ru, Rh or Ir, nor of an exchange between centres, a silylation, an addition to an oxo or a transfer of O.", "In 47 random cases with a rate, most of them small, a separate search from other random starts gave one over ten times higher in 1 (2%), by 300,000 times, and over ten times lower in 2.", "DFT refines only the potential's lowest saddle for a stage, unless that fails. "], "molecules": {"PtCl2(CO)2": {"spin": "singlet", "reacting_bonds": ["Pt–Cl 2.28 Å, order 0.81"], "charges_e": ["Pt +0.33"], "dipole_D": 5.68, "symmetry_number": 2}, "SiH4": {"spin": "singlet", "reacting_bonds": ["H–Si 1.48 Å, order 0.96"], "dipole_D": 0.0, "symmetry_number": 12}, "Pt(SiH3)Cl(CO)2": {"spin": "singlet", "reacting_bonds": ["Pt–Si 2.36 Å, order 0.83"], "charges_e": ["Pt +0.20"], "dipole_D": 3.8, "symmetry_number": 1}, "HCl": {"spin": "singlet", "reacting_bonds": ["H–Cl 1.28 Å, order 0.99"], "dipole_D": 1.26, "symmetry_number": 1}}, "reaction_enthalpy_at_298_K_kJ_mol": {"ωB97M-V": -28.4, "PW6B95-D3(BJ)": -22.1, "PBE0-D3(BJ)": -23.6, "r²SCAN-D4": -12.3, "CCSD(T)": -25.6, "range": "16.1 kJ/mol, 72% of their mean size", "signs": "agree"}, "of_which_zero_point_kJ_mol": -2.5, "reaction_entropy_at_298_K_J_mol_K": 15.0, "ωB97M-V_reaction_free_energy_at_1_bar_kJ_mol": {"100 °C": -33.8, "200 °C": -35.2, "300 °C": -36.7, "400 °C": -38.3}, "paths": [{"whole_spin": "singlet", "tries": 192, "path": "The lowest that one search found. A lower one may exist.", "another_search": "Those tries were in two searches, and the other's path is 0.0 powers of ten slower at 300 °C in ωB97M-V.", "stages": [{"saddle_between": "the reactants' complex and an intermediate that of the reacting bonds has only the old Pt–Cl and the new Pt–Si, by descents in DFT", "imaginary_mode_cm-1": "195i", "enthalpy_over_the_free_reactants_at_298_K_kJ_mol": {"ωB97M-V": 105.0, "PW6B95-D3(BJ)": 108.0, "PBE0-D3(BJ)": 97.8, "r²SCAN-D4": 98.5, "CCSD(T)": 106.4, "range": "10.2 kJ/mol, 10% of their mean size", "signs": "agree"}, "of_which_zero_point_kJ_mol": 4.2, "entropy_at_298_K_J_mol_K": -134.8, "parting": ["Pt–Cl 2.44 Å, order 0.63", "H–Si 1.65 Å, order 0.63"], "forming": ["Pt–Si 2.62 Å, order 0.35", "H–Cl 2.83 Å, order 0.00"], "other_bonds_between_the_two": ["Pt–H 1.75 Å, order 0.29"], "charge_on_the_first_reactants_atoms_e": -0.03, "structure_Å": "Pt 0.00 0.00 0.00; C -0.71 -1.50 -0.94; O -1.12 -2.41 -1.46; C 1.21 0.61 -1.38; O 1.94 1.01 -2.15; Cl 0.88 1.68 1.31; Cl 0.35 -1.74 1.68; Si -2.07 1.59 0.12; H -1.50 0.24 0.87; H -1.38 2.59 -0.72; H -2.51 2.20 1.39; H -3.22 1.02 -0.64"}, {"saddle_between": "an intermediate that of the reacting bonds has only the old Pt–Cl and the new Pt–Si and the products' complex, by descents in DFT", "imaginary_mode_cm-1": "857i", "enthalpy_over_the_free_reactants_at_298_K_kJ_mol": {"ωB97M-V": 89.2, "PW6B95-D3(BJ)": 95.7, "PBE0-D3(BJ)": 88.1, "r²SCAN-D4": 87.8, "CCSD(T)": 87.9, "range": "7.9 kJ/mol, 9% of their mean size", "signs": "agree"}, "of_which_zero_point_kJ_mol": -2.5, "entropy_at_298_K_J_mol_K": -117.1, "parting": ["Pt–Cl 2.51 Å, order 0.42", "H–Si 3.26 Å, order 0.00"], "forming": ["Pt–Si 2.36 Å, order 0.82", "H–Cl 1.73 Å, order 0.39"], "other_bonds_between_the_two": ["Pt–H 1.62 Å, order 0.55", "Cl–Si 2.96 Å, order 0.18"], "charge_on_the_first_reactants_atoms_e": 0.0, "structure_Å": "Pt 0.00 0.00 0.00; C -0.81 -1.57 -0.69; O -1.29 -2.51 -1.08; C 0.49 1.21 -1.90; O 0.87 1.93 -2.68; Cl 1.30 1.59 1.08; Cl -2.13 0.87 1.00; Si 2.06 -1.13 0.18; H 1.93 -2.49 -0.41; H 3.09 -0.40 -0.59; H 2.44 -1.28 1.60; H -0.83 -0.20 1.38"}], "lowest_complexes_found": [{"what": "an intermediate that of the reacting bonds has only the old Pt–Cl and the new Pt–Si", "enthalpy_over_the_free_reactants_at_298_K_kJ_mol": {"ωB97M-V": 25.6, "PW6B95-D3(BJ)": 46.3, "PBE0-D3(BJ)": 43.9, "r²SCAN-D4": 53.0, "range": "27.4 kJ/mol, 65% of their mean size", "signs": "agree"}, "entropy_at_298_K_J_mol_K": -121.7, "parting": ["Pt–Cl 2.32 Å, order 0.78", "H–Si 2.51 Å, order 0.11"], "forming": ["Pt–Si 2.35 Å, order 0.81", "H–Cl 2.75 Å, order 0.00"], "other_bonds_between_the_two": ["Pt–H 1.56 Å, order 0.79"], "charge_on_the_first_reactants_atoms_e": 0.03}]}], "rates": {"°C": [100, 200, 300, 400], "log10_rate_constant_cm3_per_molecule_and_s": {"ωB97M-V": [-28.2, -25.0, -22.9, -21.3], "PW6B95-D3(BJ)": [-28.6, -25.3, -23.1, -21.6], "PBE0-D3(BJ)": [-27.2, -24.2, -22.2, -20.8], "r²SCAN-D4": [-27.3, -24.3, -22.3, -20.8], "CCSD(T)": [-28.4, -25.1, -23.0, -21.4], "range": [1.4, 1.1, 0.9, 0.8]}, "ωB97M-V_log10_chance_per_collision": [-18.8, -15.7, -13.6, -12.1], "ωB97M-V_limited_at_300_°C_by": "a saddle", "ωB97M-V_tunnelling_factor_at_the_highest_saddle": [1.0, 1.0, 1.0, 1.0]}, "run_times": ["search over shapes, conformers and spins, with the learned potential OrbMol-v2, 4 runs (2 to 10 atoms): 10 to 27 s each on 4 vCPUs (AMD EPYC, Intel Xeon).", "ωB97X-D3(BJ) relaxations and vibrations, and single points in four functionals, in PySCF (7 atoms): 2,332 s on 16 vCPUs (AMD EPYC).", "ωB97X-D3(BJ) relaxations and vibrations, and single points in four functionals, in PySCF, 2 runs (2 to 5 atoms): 8 to 24 s each on 4 vCPUs (AMD EPYC).", "ωB97X-D3(BJ) relaxations and vibrations, and single points in four functionals, in PySCF (10 atoms): 657 s on 8 vCPUs (Intel Xeon).", "search for a reaction's path, with the learned potential OrbMol-v2, 2 runs (12 atoms): 286 to 755 s each on 16 vCPUs (AMD EPYC).", "ωB97X-D3(BJ) saddle search and vibrations, and single points in four functionals, in PySCF, 4 runs (12 atoms): 1,917 to 2,960 s each on 8 vCPUs (AMD EPYC).", "ωB97X-D3(BJ) relaxation of a complex, its vibrations, and single points in four functionals, in PySCF, 2 runs (12 atoms): 874 to 1,468 s each on 8 vCPUs (AMD EPYC).", "CCSD(T) in a triple-zeta basis, and MP2 in that and a quadruple-zeta one, in PySCF, 4 runs (12 atoms): 2,279 to 3,122 s each on 32 vCPUs (AMD EPYC).", "CCSD(T) in a triple-zeta basis, and MP2 in that and a quadruple-zeta one, in PySCF, 2 runs (7 to 10 atoms): 822 to 1,456 s each on 16 vCPUs (AMD EPYC).", "CCSD(T) in a triple-zeta basis, and MP2 in that and a quadruple-zeta one, in PySCF, 2 runs (2 to 5 atoms): 4 to 38 s each on 4 vCPUs (AMD EPYC)."]}